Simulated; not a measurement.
{"formula": "Sr2GeSe2S2", "space_group": "P2_1/m", "property": "effective masses", "method": {"name": "r²SCAN+rVV10 without spin–orbit coupling or phonons, as the bare bands' conductivity masses, averaged over each edge's carriers at 300 K", "program": "The DFT code and BoltzTraP2 26.3.1", "known_error": "In our tests against HSE06 with spin–orbit coupling, r²SCAN's mean masses were 8% off for the electrons of 12 semiconductors and 13% off for the holes of nine, which were mostly too light."}, "notes": ["A carrier's mass is the harmonic mean over directions.", "The distance to the next band is the least at one k-point, among the states within 0.1 eV of the edge.", "Coordinates of k are in the reciprocal axes of the conventional cell.", "The remaining notes are on the crystal's structure and ground state.", "The gap in r²SCAN+rVV10 is typically 20 to 30% too narrow, by our tests."], "values": {"electron_mass_mₑ": 0.69, "electron_masses_by_direction_mₑ": {"at 3° from c": 0.32, "along b": 0.91, "at 3° from the normal to the bc plane": 8.0}, "electron_density_of_states_mass_mₑ": 1.4, "effective_density_of_conduction_states_at_300_K_per_cm3": 4.3e+19, "conduction_bottom_at": "zone-boundary point k = (0.5, 0, 0)", "distance_to_the_next_conduction_band_eV": 0.2, "hole_mass_mₑ": 0.69, "hole_masses_by_direction_mₑ": {"along b": 0.33, "at 5° from the normal to the ab plane": 1.4, "at 5° from a": 1.6}, "hole_density_of_states_mass_mₑ": 0.84, "effective_density_of_valence_states_at_300_K_per_cm3": 1.9e+19, "valence_top_at": "Γ", "distance_to_the_next_valence_band_eV": 0.51}, "structure": {"cell": {"a": 6.89, "b": 6.706, "c": 8.326, "beta": 107.73}, "sites": [["Sr", "2e", 0.2238, 0.25, 0.0563], ["Sr", "2e", 0.238, 0.25, 0.558], ["Ge", "2e", 0.7744, 0.25, 0.196], ["Se", "2e", 0.5908, 0.25, 0.3908], ["Se", "2e", 0.5983, 0.25, 0.9079], ["S", "4f", 0.0096, 0.0029, 0.7471]], "relaxed_in": "r²SCAN+rVV10", "starting_structure": "a guess, made by putting other elements into another crystal's structure, and relaxing or resizing it with learned potentials"}, "ground_state": {"method": "r²SCAN+rVV10", "program": "dft", "energy_above_hull_meV_per_atom": 0, "magnetic_order": "none"}, "run_times": {"this_property": ["r²SCAN+rVV10 single point with band energies, 6 runs (14 atoms, 24 k-points): from 10 s (bands at 48 k-points) to 24 s (bands at 320 k-points) on 16 vCPUs (AMD EPYC), summing to 1.8 min.", "r²SCAN+rVV10 single point with band energies (14 atoms, 24 k-points, bands at 1 k-point): 12 s on 4 vCPUs (AMD EPYC).", "BoltzTraP2, band interpolation and Boltzmann transport (14 atoms, 4 bands, 703 irreducible k-points): 28 s on 4 vCPUs (AMD EPYC).", "Together these used 31 vCPU-minutes."]}}